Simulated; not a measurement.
{"property": "segregation of a dopant, solute or vacancy to a planar fault", "host": "Si", "host_structure": "diamond-cubic", "fault": "coherent twin boundary on (1 1 1)", "guest": "Ga on a site of Si, neutral, with its carrier, as in a heavily doped crystal", "series": ["Guests on sites of Si at the coherent twin boundary on (1 1 1) in diamond-cubic Si"], "definition": "A segregation energy is that of the cell with the guest at a site, less that with it at the reference, 8.2 Å from the fault's middle. A negative one means that the fault binds the guest. The record is for this charge alone, which needn't be the stable one. The dopant's carrier stays in the cell, at 1.7×10²⁰ per cm³, so a shallow one stands for a heavily doped crystal, and not for a lone neutral dopant.", "method": "r²SCAN in VASP 6.6.1, with plane waves and PAW, in a fixed periodic cell of 288 sites, in which the faults lie 19 Å apart and the guest 13.3 Å from its images. The learned potential PET-MAD, which knows no charge, relaxed 24 starts, with the guest or its neighbours pushed off each site. r²SCAN relaxed every atom, from each ideal site, shaken and without symmetry. It took the PAW files Si and Ga_d, and our own optimiser moved the atoms. Any Bader charges are critic2's, on VASP's grid, and any moments are within the PAW spheres. The plane waves had a cutoff of 350 eV, with Gaussian smearing of 0.05 eV, and energies are taken to zero width. It was relaxed on 3×3×1 k-points, and its energy is on 5×5×1. Each final structure was run with and without spin, on the coarser mesh, unless it had closed shells and a gap of over 0.4 eV, and the lower state kept. HSE06 and PBEsol repeated the main sites as single points on r²SCAN's structures, at 350 and 350 eV. The structures were scaled by 0.999 for PBEsol, which brings the pure host to that functional's own volume. HSE06 began from r²SCAN's spin, at the one k-point (¼, ¼, ¼) and with a coarser grid for the orbitals, and its energies add r²SCAN's change from those to its own mesh and grid. There is no spin–orbit coupling, and no vibration or temperature. Neighbours are listed out to 2.87 Å, or to 1.22 times the nearest one's distance if that is more. The clean fault's and the perfect crystal's values are from smaller cells, with their own meshes and cutoffs.", "known_errors": "No segregation energy has been checked against a measurement. Wider or longer cells moved ten guests' energies by 0.003 eV (3%) on average, and at most by 0.019. A search with about three times the starts, and harder shakes, changed one of 32 cases drawn at random by over 0.01 eV: an interstitial H, by 0.08. None of those guests had a lone pair. Any checks and tests that are quoted were made in another program, our DFT code, on like cells. On 33 cases in semiconductors, the two programs' segregation energies differed on average by 0.005 eV (2%) in r²SCAN and 0.004 (2%) in HSE06, and at most by 0.04 of 1.5 eV.", "doubts": ["Some of these results are doubtful; see the notes after them."], "segregation_energy_on_the_site_nearest_the_fault's_middle_eV": {"r2SCAN": -0.061, "HSE06": -0.069, "PBEsol": -0.056}, "agreement": "The methods agree on the sign. They span 0.013, or 21% of their mean size.", "sites": [{"height_ang": -1.19, "segregation_energy_eV": {"r2SCAN": -0.061, "HSE06": -0.069, "PBEsol": -0.056}, "r2SCAN": {"without_the_guest": {"stacking": "hexagonal", "neighbours_ang": "3 Si at 2.356, 1 Si at 2.374"}, "neighbours_ang": "4 Si at 2.386", "move_off_the_site_ang": 0.01, "bader_charge_e": 0.1, "segregation_on_the_coarser_mesh_eV": -0.052}}, {"height_ang": -1.97, "segregation_energy_eV": {"r2SCAN": -0.041, "HSE06": -0.047, "PBEsol": -0.036}, "r2SCAN": {"without_the_guest": {"stacking": "cubic", "neighbours_ang": "4 Si at 2.356"}, "neighbours_ang": "1 Si at 2.371, 3 Si at 2.387", "move_off_the_site_ang": 0.01, "bader_charge_e": 0.1, "segregation_on_the_coarser_mesh_eV": -0.032}}, {"height_ang": -4.33, "segregation_energy_eV": {"r2SCAN": -0.014}, "r2SCAN": {"without_the_guest": {"stacking": "cubic", "neighbours_ang": "4 Si at 2.355"}, "neighbours_ang": "1 Si at 2.373, 3 Si at 2.381", "move_off_the_site_ang": 0.0, "bader_charge_e": 0.1, "segregation_on_the_coarser_mesh_eV": -0.008}}, {"height_ang": -5.11, "segregation_energy_eV": {"r2SCAN": -0.01}, "r2SCAN": {"without_the_guest": {"stacking": "cubic", "neighbours_ang": "4 Si at 2.355"}, "neighbours_ang": "1 Si at 2.375, 3 Si at 2.381", "move_off_the_site_ang": 0.01, "bader_charge_e": 0.1, "segregation_on_the_coarser_mesh_eV": -0.005}}, {"height_ang": -7.47, "segregation_energy_eV": {"r2SCAN": -0.001}, "r2SCAN": {"without_the_guest": {"stacking": "cubic", "neighbours_ang": "4 Si at 2.355"}, "neighbours_ang": "1 Si at 2.375, 3 Si at 2.381", "move_off_the_site_ang": 0.0, "bader_charge_e": 0.1, "segregation_on_the_coarser_mesh_eV": 0.0}}, {"height_ang": 8.25, "role": "the reference", "stands_at_eV": 0.0, "r2SCAN": {"without_the_guest": {"stacking": "cubic", "neighbours_ang": "4 Si at 2.355"}, "neighbours_ang": "1 Si at 2.375, 3 Si at 2.382", "move_off_the_site_ang": 0.01, "bader_charge_e": 0.1}}], "relaxation_volume_at_the_reference_from_the_cell's_pressure_r2SCAN_ang3": 2.6, "clean_fault_r2SCAN": {"energy_mJ_per_m2": 19.0, "expansion_along_the_normal_ang": 0.017, "volume_for_each_site_ang3": 20.14}, "perfect_crystal_r2SCAN": {"space_group": "Fd-3m (227)", "unstrained_cell_to_which_the_indices_refer": {"a_ang": 5.44, "b_ang": 5.44, "c_ang": 5.44, "alpha": 90.0, "beta": 90.0, "gamma": 90.0}, "bulk_modulus_at_fixed_shape_and_sites_GPa": 98, "unstrained_gap_on_its_own_denser_mesh_eV": 0.78}, "structures_r2SCAN": {"about": "The atoms are those nearest the guest, in Å from it, with z along the fault's normal.", "cell_ang": [[11.54, -6.663, 0.0], [0.0, 13.325, 0.0], [0.0, 0.0, 37.723]], "at_a_height_of_-1.19_ang": ["Ga 0.000 0.000 0.000", "Si 0.000 -2.242 -0.815", "Si 1.942 1.122 -0.814", "Si -1.942 1.121 -0.815", "Si 0.000 0.001 2.388", "Si 3.852 0.015 -0.020", "Si -1.914 -3.342 -0.020", "Si 1.914 -3.342 -0.020", "Si -3.852 0.014 -0.020", "Si 1.938 3.329 -0.019", "Si -1.938 3.330 -0.020", "Si 1.916 1.107 3.170", "Si 0.000 -2.237 -3.153", "Si 0.000 -2.211 3.170", "Si -1.916 1.106 3.170", "Si 1.938 1.120 -3.153", "Si -1.938 1.120 -3.153"], "at_the_reference": ["Ga 0.000 0.000 0.000", "Si 0.000 0.001 2.375", "Si 0.000 -2.242 -0.802", "Si 1.941 1.122 -0.802", "Si -1.942 1.122 -0.802", "Si -1.916 -1.106 3.151", "Si 1.916 -1.106 3.151", "Si 3.851 0.013 -0.014", "Si 1.914 -3.342 -0.014", "Si 0.000 2.213 3.152", "Si 1.937 3.330 -0.014", "Si -1.915 -3.342 -0.014", "Si -3.852 0.014 -0.014", "Si -1.937 3.329 -0.014", "Si 1.938 1.119 -3.143", "Si 0.000 -2.237 -3.144", "Si -1.939 1.120 -3.144"]}, "notes_on_the_results": {"doubts": ["In HSE06 a structure had a closed gap at its one k-point."]}, "run_times": ["r²SCAN relaxation of the perfect crystal, in VASP (2 atoms): 40 s on 16 vCPUs (AMD EPYC).", "r²SCAN relaxation of a fault, with single points of it and of the perfect crystal, in VASP (24 atoms): 175 s on 32 vCPUs (Intel Xeon).", "a search of a guest's sites and forms on the learned potential PET-MAD (288 atoms): 114 s on 16 vCPUs (AMD EPYC).", "r²SCAN runs of the wide cell without a guest, in VASP, 2 runs (288 atoms): 2,419 to 7,131 s each on 32 vCPUs (AMD EPYC).", "r²SCAN relaxation and single point of a guest at one site, in VASP, 6 runs (288 atoms): 17,961 to 35,573 s each on 32 vCPUs (AMD EPYC, Intel Xeon).", "HSE06 single points on r²SCAN's structures, in VASP, 3 runs (288 atoms): 2,931 to 5,215 s each on 32 vCPUs (AMD EPYC).", "PBEsol search for the perfect crystal's volume, in VASP (2 atoms): 10 s on 16 vCPUs (Intel Xeon).", "PBEsol single points on r²SCAN's structures, in VASP, 3 runs (288 atoms): 7,443 to 8,845 s each on 32 vCPUs (AMD EPYC)."]}